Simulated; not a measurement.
{"material": "Fddd TiGe₂(111) on I4/m Ga₂Te₅(101)", "family": "metals on semiconductors and insulators", "design": {"substrate": "Ga2Te5", "film": "TiGe2", "fit": 1}, "method": "One abrupt interface between two stoichiometric slabs in vacuum, at 0 K, with the film strained to the substrate. Indices are on the axes of each space group's standard setting. Each crystal was relaxed beforehand in r²SCAN+rVV10 in VASP. The learned potential PET-MAD ranked its faces and endings, and with D3 chose the arrangement, and but for magnetic metals and some other magnets set the film's thinning and inner displacements and each slab's far face, which DFT holds as they are. r²SCAN+rVV10 in our DFT code (PAW, 480 eV, dipole correction) relaxed up to 6 Å on each side of the interface, and the same atoms of each slab alone, for up to three pairs of endings. The values are those of the pair with the highest work of separation less the cost of its two cuts, which is the potential's less what the bare slabs gain in DFT. Band edges are those of the unstrained bulk crystals in HSE06, plus any spin–orbit shift from r²SCAN in VASP, lined up by the atoms' potentials in each slab's middle, and followed to the interface along any field there.", "check_against_measurements": {"summary": "The barriers were compared with published measurements on 249 pairs, whatever face was measured and with a pair's two barriers related by its measured gap, and were 0.45 eV off for electrons and 0.53 for holes (root mean square), with the largest misses on wide gaps. Their differences between two substrates under one metal beat predicting none, though for electrons only narrowly without the gaps of over 5 eV, but those between two metals on one substrate didn't: they were 0.44 eV off against 0.38, though 70% of those measured at 0.2 eV or more had the right sign. The works were compared with those of 62 pairs, mostly from liquid drops on ceramics or glass and then raised by 28% (the median by which the solid metals' calculated surface energies exceed their liquids' measured surface tensions), and were 0.76 J/m² too high on average, most of all on nitrides, SiC and diamond, and their differences were worse than predicting none (1.04 against 0.54 J/m²). The dipole is unchecked. Where two metals' barriers were calculated to differ by 0.65 eV or more, the measured difference was typically a third of that, so a ranking of metals is the calculation's, and may not hold in real contacts. The 25 electron barriers that were calculated at 0.6 eV or less, with 1.5 eV or more for holes, were 0.5 eV too low on average. About a fifth of the library was added after this comparison: most of its magnets, ordered alloys and semimetals, every crystal of over 24 atoms, and those with Pr, Nd or a noble gas. Eleven electron barriers with those metals, seven of them Cr's, were then 0.77 eV off, or 0.43 without Cr on BN, which was 2.2 eV too low. Three more were stopped unfinished.", "properties": {"electron barrier": {"bar": "missed, with an error in a change of substrate of 0.63 eV, against a bar of 0.40 and 1.31 for predicting no change", "least_change_taken_as_resolved": "0.65 eV"}, "hole barrier": {"bar": "missed, with an error in a change of substrate of 0.80 eV, against a bar of 0.40 and 1.71 for predicting no change", "least_change_taken_as_resolved": "0.8 eV"}}, "failed": {"a barrier's change between two metals on one substrate": "an error of 0.44 eV, against a bar of 0.40 and 0.38 for predicting no change", "work of separation": "an error in a change of 1.04 J/m², against a bar of 0.45 and 0.54 for predicting no change"}}, "known_limit": "Against measurements of liquid metals on crystals with a gap, this method's works of separation did worse than predicting no change. They are those of ideal, clean faces, and can be many times the measured ones, above all on diamond, SiC and nitrides.", "warnings": ["Nothing tests how far the two crystals would react in time, or whether this interface could be grown. Other faces, endings or oxygen contents can give very different values."], "caution": "Some of these results are doubtful; see the notes after them.", "substrate": {"formula": "Ga2Te5", "space_group": "I4/m", "lattice_lengths_A": [8.016, 8.016, 6.861], "face": "(101)", "cells_in_the_ending": 1, "outer_planes_before_relaxing": "Te, Ga at 0.4 Å, Te at 0.8 Å, Te at 1.7 Å", "on_the_relaxed_bare_face": "each element's outermost atom lies at a depth of 0.0 Å for Te and 1.4 Å for Ga", "hse06_gap_eV": 1.5, "r2scan_rvv10_gap_without_spin_orbit_coupling_eV": 1.18, "spin_orbit_coupling_included": true, "bare_ionisation_energy_eV": 5.44, "bare_electron_affinity_eV": 3.95}, "film": {"formula": "TiGe2", "space_group": "Fddd", "lattice_lengths_A": [5.016, 8.589, 8.74], "face": "(111)", "cells_in_the_ending": 1, "outer_planes_before_relaxing": "Ge, Ge at 1.0 Å, Ti at 1.3 Å, Ti at 2.3 Å", "on_the_relaxed_bare_face": "each element's outermost atom lies at a depth of 0.0 Å for Ge and 1.1 Å for Ti", "note": "The lattice lengths are the unstrained crystal's, and the bare levels the strained film's.", "bare_work_function_eV": 4.47}, "fit": "5 cells of TiGe₂(111) on 3 of Ga₂Te₅(101), with [2-1-1] along [010], in 126.9 Å² and 195 atoms; the film is strained by +3.5% and +1.0% in the plane and −0.8% along its normal", "values": {"electron_barrier_eV": 0.66, "hole_barrier_eV": 0.83, "work_of_separation_J_per_m2": 0.78, "shortest_distance_across_A": 2.41, "interface_dipole_eV": -0.14}, "standard_errors": {}, "definitions": {"electron_barrier_eV": "The substrate's conduction edge less the Fermi level.", "hole_barrier_eV": "The Fermi level less the substrate's valence edge.", "work_of_separation_J_per_m2": "The energy to part the interface into two relaxed slabs, with the film still strained.", "shortest_distance_across_A": "The shortest distance between an atom of the substrate and one of the film.", "interface_dipole_eV": "How far joining raises the film's levels against the substrate's, from where a common vacuum level puts them."}, "search": ["the learned potential PET-MAD, with D3's dispersion, relaxed 32 placings, and has a work of separation of 0.82 J/m² for this one", "Ga₂Te₅ ends, before relaxing and in one cell of its face, in Te, Ga at 0.4 Å, Te at 0.8 Å, Te at 1.7 Å", "TiGe₂ ends, before relaxing and in one cell of its face, in Ge, Ge at 1.0 Å, Ti at 1.3 Å, Ti at 2.3 Å"], "other_endings": [], "bonding": "shortest distance across 2.41 Å (Ge–Ga, the film's atom first); contacts within 1.17 times their covalent radii and 0.7 Å of both atoms' shortest: Ge–Ga 2.4 per nm² at 2.41–2.50 Å, Ge–Te 2.4 per nm² at 2.68–2.88 Å, Ti–Te 1.6 per nm² at 2.82–2.84 Å", "structure": {"cell_A": [[-4.849, 6.383, 0.0], [-10.178, -12.766, 0.0], [0.0, 0.0, 50.4]], "symbols": "Te Ga Te Te Te Ga Te Te Ga Te Te Te Ga Te Te Ga Te Te Te Ga Te Te Ga Te Te Te Ga Te Te Ga Te Te Te Ga Te Te Ga Te Te Te Ga Te Te Ga Te Te Te Ga Te Te Ga Te Te Te Ga Te Te Ga Te Te Te Ga Te Te Ga Te Te Te Ga Te Te Ga Te Te Te Ga Te Te Ga Te Te Te Ga Te Te Ga Te Te Te Ga Te Te Ga Te Te Te Ga Te Te Ga Te Te Te Ga Te Ge Ge Ti Ti Ge Ge Ge Ge Ti Ti Ge Ge Ge Ge Ti Ti Ge Ge Ge Ge Ti Ti Ge Ge Ge Ge Ti Ti Ge Ge Ge Ge Ti Ti Ge Ge Ge Ge Ti Ti Ge Ge Ge Ge Ti Ti Ge Ge Ge Ge Ti Ti Ge Ge Ge Ge Ti Ti Ge Ge Ge Ge Ti Ti Ge Ge Ge Ge Ti Ti Ge Ge Ge Ge Ti Ti Ge Ge Ge Ge Ti Ti Ge Ge Ge Ge Ti Ti Ge Ge", "substrate_atoms": 105, "positions_from_the_learned_potential_A": [[-4.95, -1.9, 6.73], [-6.09, -3.63, 8.16], [-6.7, 1.8, 7.72], [-2.77, -1.82, 8.52], [-5.07, -5.43, 9.75], [-7.69, -5.76, 9.98], [-6.72, -1.83, 10.39], [-6.87, 1.68, 12.22], [-1.06, -0.8, 12.64], [-3.67, -1.07, 12.98], [-6.15, -4.67, 13.94], [-6.85, -1.88, 14.91], [-2.83, -2.15, 15.25], [-8.5, 1.75, 15.66], [-3.79, -1.02, 17.44], [-4.61, -3.5, 17.85], [-7.22, -3.77, 18.19], [-1.3, -0.98, 19.16], [-3.77, -4.58, 20.12], [-6.39, -4.85, 20.46], [-5.42, -0.95, 20.87], [-7.35, -3.72, 22.65], [-8.16, -6.2, 23.06], [-2.37, -0.09, 23.4], [-4.85, -3.68, 24.37], [-5.55, -0.9, 25.33], [-1.54, -1.17, 25.67], [-7.2, 2.73, 26.09], [-2.51, -0.02, 27.83], [-3.33, -2.55, 28.3], [-5.93, -2.87, 28.8], [-8.52, -6.39, 29.52], [-7.21, 2.74, 30.55], [-5.03, -3.52, 31.28], [-6.12, -5.99, 31.53], [-13.35, -8.28, 6.73], [-4.32, 2.76, 8.16], [-10.26, -10.97, 7.72], [-11.17, -8.2, 8.52], [-3.3, 0.95, 9.75], [-5.91, 0.62, 9.98], [-4.94, 4.56, 10.39], [-10.42, -11.08, 12.22], [-9.46, -7.19, 12.64], [-12.07, -7.46, 12.98], [-4.37, 1.71, 13.94], [-5.07, 4.5, 14.91], [-11.23, -8.54, 15.25], [-1.87, 1.75, 15.66], [-12.2, -7.4, 17.44], [-2.83, 2.88, 17.85], [-5.44, 2.61, 18.19], [-9.7, -7.37, 19.16], [-2.0, 1.8, 20.12], [-4.61, 1.53, 20.46], [-13.83, -7.34, 20.87], [-5.57, 2.67, 22.65], [-6.39, 0.18, 23.06], [-10.77, -6.47, 23.4], [-3.07, 2.7, 24.37], [-13.95, -7.28, 25.33], [-9.94, -7.55, 25.67], [-10.75, -10.03, 26.09], [-10.96, -6.41, 27.85], [-11.73, -8.91, 28.29], [-4.17, 3.64, 28.48], [-6.66, -0.03, 29.46], [-10.95, -9.99, 30.62], [-3.44, 2.63, 30.77], [-4.02, 0.01, 30.82], [-6.73, -8.28, 6.73], [-12.72, -3.63, 8.16], [-8.48, -4.59, 7.72], [-9.39, -1.82, 8.52], [-11.7, -5.43, 9.75], [-14.31, -5.76, 9.98], [-8.49, -8.21, 10.39], [-8.64, -4.7, 12.22], [-7.68, -0.8, 12.64], [-10.29, -1.07, 12.98], [-12.77, -4.67, 13.94], [-8.62, -8.26, 14.91], [-9.46, -2.15, 15.25], [-10.27, -4.64, 15.66], [-10.42, -1.02, 17.44], [-11.23, -3.5, 17.85], [-9.0, -10.16, 18.19], [-7.92, -0.98, 19.16], [-10.4, -4.58, 20.12], [-13.01, -4.85, 20.46], [-7.2, -7.34, 20.87], [-9.12, -10.1, 22.65], [-14.79, -6.2, 23.06], [-9.0, -0.09, 23.4], [-11.47, -3.68, 24.37], [-7.33, -7.28, 25.33], [-8.16, -1.17, 25.67], [-8.98, -3.65, 26.09], [-9.22, 0.0, 27.82], [-10.04, -2.45, 28.18], [-7.79, -9.15, 28.53], [-0.1, -0.01, 29.54], [-9.41, -3.64, 30.51], [-12.05, -3.8, 30.9], [-12.54, -6.35, 31.35], [-9.98, -0.81, 43.67], [-7.39, -8.68, 43.05], [-9.86, -3.42, 42.66], [-7.78, -0.9, 41.75], [-10.46, -0.91, 41.26], [-8.48, -3.43, 40.46], [-11.13, -3.43, 40.15], [-9.07, -0.86, 39.13], [-6.9, -7.24, 38.87], [-9.83, -3.39, 37.86], [-12.43, -3.3, 37.46], [-5.68, -7.1, 36.59], [-8.23, -2.06, 36.28], [-11.22, -3.41, 34.99], [-8.89, -4.61, 35.02], [-6.88, -6.98, 34.05], [-9.44, -1.84, 33.81], [-8.01, -9.0, 32.87], [-10.17, -11.02, 43.67], [-2.25, 0.26, 43.05], [-4.72, 5.51, 42.66], [-12.82, -4.73, 41.75], [-10.65, -11.12, 41.26], [-13.52, -7.26, 40.46], [-1.14, -0.88, 40.15], [-9.27, -11.07, 39.13], [-1.76, 1.69, 38.87], [-4.68, 5.54, 37.89], [-2.47, -0.79, 37.62], [-10.72, -10.96, 36.59], [-13.21, -5.86, 36.35], [-1.18, -0.8, 35.42], [-3.71, 4.45, 35.16], [-1.9, 1.7, 34.04], [-14.53, -5.8, 33.84], [-1.93, -0.77, 32.95], [-10.08, -5.92, 43.67], [-12.33, -7.4, 43.05], [-9.95, -8.53, 42.66], [-7.87, -6.01, 41.75], [-10.55, -6.02, 41.26], [-8.57, -8.54, 40.46], [-11.22, -8.54, 40.15], [-9.17, -5.96, 39.13], [-11.84, -5.97, 38.87], [-9.92, -8.5, 37.85], [-12.51, -8.45, 37.49], [-10.57, -5.84, 36.6], [-8.36, -7.21, 36.17], [-11.28, -8.47, 34.94], [-9.01, -9.75, 35.06], [-11.95, -5.93, 34.09], [-9.53, -6.94, 33.61], [-4.09, 3.26, 33.0], [-5.04, -2.09, 43.67], [-7.29, -3.57, 43.05], [-4.91, -4.7, 42.66], [-2.83, -2.18, 41.75], [-5.51, -2.19, 41.26], [-8.38, 1.68, 40.46], [-6.18, -4.71, 40.15], [-4.13, -2.13, 39.13], [-6.8, -2.14, 38.87], [-4.91, -4.67, 37.83], [-7.51, -4.61, 37.48], [-5.57, -2.08, 36.62], [-3.24, -3.34, 36.24], [-6.2, -4.52, 35.1], [-8.78, 0.57, 35.12], [-6.83, -1.92, 34.08], [-4.46, -2.95, 33.66], [-7.77, -4.01, 32.74], [-4.94, 3.02, 43.67], [-7.19, 1.54, 43.05], [-4.81, 0.41, 42.66], [-2.74, 2.93, 41.75], [-5.42, 2.92, 41.26], [-3.44, 0.4, 40.46], [-6.09, 0.4, 40.15], [-4.03, 2.97, 39.13], [-6.71, 2.97, 38.87], [-4.79, 0.44, 37.86], [-7.44, 0.51, 37.6], [-5.45, 3.03, 36.55], [-3.17, 1.78, 36.24], [-6.12, 0.51, 35.43], [-3.8, -0.79, 35.23], [-6.72, 3.06, 33.94], [-4.53, 0.83, 33.3], [-7.1, 0.51, 33.05]], "relaxed_positions_A": [[-4.95, -1.9, 6.73], [-6.09, -3.63, 8.16], [-6.7, 1.8, 7.72], [-2.77, -1.82, 8.52], [-5.07, -5.43, 9.75], [-7.69, -5.76, 9.98], [-6.72, -1.83, 10.39], [-6.87, 1.68, 12.22], [-1.06, -0.8, 12.64], [-3.67, -1.07, 12.98], [-6.15, -4.67, 13.94], [-6.85, -1.88, 14.91], [-2.83, -2.15, 15.25], [-8.5, 1.75, 15.66], [-3.79, -1.02, 17.44], [-4.61, -3.5, 17.85], [-7.22, -3.77, 18.19], [-1.3, -0.98, 19.16], [-3.77, -4.58, 20.12], [-6.39, -4.85, 20.46], [-5.42, -0.95, 20.87], [-7.35, -3.72, 22.65], [-8.16, -6.2, 23.06], [-2.37, -0.09, 23.4], [-4.85, -3.68, 24.37], [-5.55, -0.9, 25.33], [-1.54, -1.17, 25.67], [-7.2, 2.73, 26.09], [-2.5, -0.03, 27.83], [-3.32, -2.54, 28.31], [-5.9, -2.88, 28.83], [-8.52, -6.37, 29.52], [-7.18, 2.73, 30.53], [-5.01, -3.58, 31.29], [-6.07, -6.08, 31.5], [-13.35, -8.28, 6.73], [-4.32, 2.76, 8.16], [-10.26, -10.97, 7.72], [-11.17, -8.2, 8.52], [-3.3, 0.95, 9.75], [-5.91, 0.62, 9.98], [-4.94, 4.56, 10.39], [-10.42, -11.08, 12.22], [-9.46, -7.19, 12.64], [-12.07, -7.46, 12.98], [-4.37, 1.71, 13.94], [-5.07, 4.5, 14.91], [-11.23, -8.54, 15.25], [-1.87, 1.75, 15.66], [-12.2, -7.4, 17.44], [-2.83, 2.88, 17.85], [-5.44, 2.61, 18.19], [-9.7, -7.37, 19.16], [-2.0, 1.8, 20.12], [-4.61, 1.53, 20.46], [-13.83, -7.34, 20.87], [-5.57, 2.67, 22.65], [-6.39, 0.18, 23.06], [-10.77, -6.47, 23.4], [-3.07, 2.7, 24.37], [-13.95, -7.28, 25.33], [-9.94, -7.55, 25.67], [-10.75, -10.03, 26.09], [-10.93, -6.41, 27.85], [-11.72, -8.91, 28.29], [-4.16, 3.65, 28.48], [-6.65, -0.02, 29.49], [-10.92, -9.98, 30.6], [-3.43, 2.64, 30.79], [-4.01, 0.01, 30.84], [-6.73, -8.28, 6.73], [-12.72, -3.63, 8.16], [-8.48, -4.59, 7.72], [-9.39, -1.82, 8.52], [-11.7, -5.43, 9.75], [-14.31, -5.76, 9.98], [-8.49, -8.21, 10.39], [-8.64, -4.7, 12.22], [-7.68, -0.8, 12.64], [-10.29, -1.07, 12.98], [-12.77, -4.67, 13.94], [-8.62, -8.26, 14.91], [-9.46, -2.15, 15.25], [-10.27, -4.64, 15.66], [-10.42, -1.02, 17.44], [-11.23, -3.5, 17.85], [-9.0, -10.16, 18.19], [-7.92, -0.98, 19.16], [-10.4, -4.58, 20.12], [-13.01, -4.85, 20.46], [-7.2, -7.34, 20.87], [-9.12, -10.1, 22.65], [-14.79, -6.2, 23.06], [-9.0, -0.09, 23.4], [-11.47, -3.68, 24.37], [-7.33, -7.28, 25.33], [-8.16, -1.17, 25.67], [-8.98, -3.65, 26.09], [-9.21, -0.01, 27.82], [-10.03, -2.46, 28.2], [-7.79, -9.15, 28.53], [-0.04, 0.01, 29.6], [-9.38, -3.6, 30.54], [-12.03, -3.78, 30.91], [-12.5, -6.34, 31.33], [-10.02, -0.8, 43.71], [-7.42, -8.66, 43.08], [-9.89, -3.41, 42.69], [-7.81, -0.89, 41.79], [-10.49, -0.9, 41.29], [-8.51, -3.41, 40.49], [-11.16, -3.42, 40.18], [-9.11, -0.84, 39.16], [-6.93, -7.23, 38.9], [-9.85, -3.38, 37.87], [-12.45, -3.31, 37.47], [-5.7, -7.1, 36.62], [-8.28, -2.03, 36.27], [-11.22, -3.41, 34.97], [-8.89, -4.61, 35.08], [-6.9, -6.94, 34.05], [-9.43, -1.84, 33.77], [-8.01, -8.95, 32.88], [-10.21, -11.01, 43.71], [-2.28, 0.28, 43.08], [-4.76, 5.53, 42.69], [-12.85, -4.72, 41.79], [-10.69, -11.11, 41.29], [-13.55, -7.24, 40.49], [-1.18, -0.86, 40.18], [-9.3, -11.05, 39.16], [-1.8, 1.71, 38.9], [-4.7, 5.54, 37.91], [-2.5, -0.77, 37.62], [-10.74, -10.99, 36.6], [-13.24, -5.85, 36.36], [-1.19, -0.79, 35.43], [-3.73, 4.49, 35.18], [-1.96, 1.66, 34.11], [-14.55, -5.73, 33.81], [-1.9, -0.8, 32.94], [-10.11, -5.9, 43.71], [-12.37, -7.38, 43.08], [-9.99, -8.51, 42.69], [-7.91, -5.99, 41.79], [-10.59, -6.0, 41.29], [-8.61, -8.52, 40.49], [-11.26, -8.52, 40.18], [-9.21, -5.95, 39.16], [-11.88, -5.95, 38.9], [-9.94, -8.48, 37.87], [-12.52, -8.46, 37.51], [-10.59, -5.86, 36.62], [-8.37, -7.18, 36.21], [-11.33, -8.5, 34.97], [-9.05, -9.74, 35.08], [-12.01, -5.95, 34.1], [-9.58, -6.95, 33.63], [-4.08, 3.28, 33.02], [-5.07, -2.07, 43.71], [-7.33, -3.55, 43.08], [-4.95, -4.68, 42.69], [-2.87, -2.16, 41.79], [-5.55, -2.17, 41.29], [-8.42, 1.69, 40.49], [-6.22, -4.69, 40.18], [-4.16, -2.12, 39.16], [-6.84, -2.12, 38.9], [-4.92, -4.66, 37.86], [-7.51, -4.59, 37.5], [-5.6, -2.07, 36.61], [-3.26, -3.33, 36.26], [-6.2, -4.52, 35.11], [-8.79, 0.59, 35.16], [-6.83, -1.96, 34.09], [-4.42, -2.92, 33.63], [-7.71, -4.1, 32.79], [-4.98, 3.03, 43.71], [-7.23, 1.55, 43.08], [-4.85, 0.42, 42.69], [-2.77, 2.94, 41.79], [-5.45, 2.93, 41.29], [-3.47, 0.42, 40.49], [-6.12, 0.41, 40.18], [-4.07, 2.99, 39.16], [-6.74, 2.98, 38.9], [-4.82, 0.45, 37.9], [-7.46, 0.5, 37.6], [-5.47, 3.05, 36.58], [-3.22, 1.8, 36.29], [-6.12, 0.54, 35.43], [-3.81, -0.76, 35.21], [-6.73, 3.02, 33.98], [-4.57, 0.88, 33.31], [-7.14, 0.42, 33.05]], "largest_force_eV_per_A": 0.026}, "notes_on_the_results": {"warnings": ["The joined cell has rearranged, moving an atom of Ge in TiGe₂ by 2.0 Å, and another search could end elsewhere."]}, "run_times": ["structure search with the learned potential PET-MAD and D3 (195 atoms): 401 s on 16 vCPUs (Intel Xeon).", "r²SCAN+rVV10 potentials and edges of a bulk crystal in our DFT code (7 atoms): 7 s on 16 vCPUs (Intel Xeon).", "HSE06 band edges of a bulk crystal in our DFT code (7 atoms): 8 s on 16 vCPUs (AMD EPYC).", "r²SCAN+rVV10 relaxation of a slab in our DFT code, 3 runs (90 to 195 atoms): 147 to 1,048 s each on 16 vCPUs (AMD EPYC, Intel Xeon).", "r²SCAN+rVV10 single point of a slab in our DFT code (195 atoms): 404 s on 60 vCPUs (Intel Xeon).", "r²SCAN+rVV10 single point of a slab in our DFT code, 2 runs (90 to 105 atoms): 81 to 197 s each on 16 vCPUs (AMD EPYC)."]}